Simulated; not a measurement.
{"material": "Fm-3m Rh(100) on I-42m Cu₂CdSnTe₄(001)", "family": "metals on semiconductors and insulators", "design": {"substrate": "Cu2CdSnTe4", "film": "Rh", "fit": 1}, "method": "One abrupt interface between two stoichiometric slabs in vacuum, at 0 K, with the film strained to the substrate. Indices are on the axes of each space group's standard setting. Each crystal was relaxed beforehand in r²SCAN+rVV10 in VASP. The learned potential PET-MAD ranked its faces and endings, and with D3 chose the arrangement, and but for magnetic metals and some other magnets set the film's thinning and inner displacements and each slab's far face, which DFT holds as they are. r²SCAN+rVV10 in our DFT code (PAW, 480 eV, dipole correction) relaxed up to 6 Å on each side of the interface, and the same atoms of each slab alone, for up to three pairs of endings. The values are those of the pair with the highest work of separation less the cost of its two cuts, which is the potential's less what the bare slabs gain in DFT. Band edges are those of the unstrained bulk crystals in HSE06, plus any spin–orbit shift from r²SCAN in VASP, lined up by the atoms' potentials in each slab's middle, and followed to the interface along any field there.", "check_against_measurements": {"summary": "The barriers were compared with published measurements on 249 pairs, whatever face was measured and with a pair's two barriers related by its measured gap, and were 0.45 eV off for electrons and 0.53 for holes (root mean square), with the largest misses on wide gaps. Their differences between two substrates under one metal beat predicting none, though for electrons only narrowly without the gaps of over 5 eV, but those between two metals on one substrate didn't: they were 0.44 eV off against 0.38, though 70% of those measured at 0.2 eV or more had the right sign. The works were compared with those of 62 pairs, mostly from liquid drops on ceramics or glass and then raised by 28% (the median by which the solid metals' calculated surface energies exceed their liquids' measured surface tensions), and were 0.76 J/m² too high on average, most of all on nitrides, SiC and diamond, and their differences were worse than predicting none (1.04 against 0.54 J/m²). The dipole is unchecked. Where two metals' barriers were calculated to differ by 0.65 eV or more, the measured difference was typically a third of that, so a ranking of metals is the calculation's, and may not hold in real contacts. The 25 electron barriers that were calculated at 0.6 eV or less, with 1.5 eV or more for holes, were 0.5 eV too low on average. About a fifth of the library was added after this comparison: most of its magnets, ordered alloys and semimetals, every crystal of over 24 atoms, and those with Pr, Nd or a noble gas. Eleven electron barriers with those metals, seven of them Cr's, were then 0.77 eV off, or 0.43 without Cr on BN, which was 2.2 eV too low. Three more were stopped unfinished.", "properties": {"electron barrier": {"bar": "missed, with an error in a change of substrate of 0.63 eV, against a bar of 0.40 and 1.31 for predicting no change", "least_change_taken_as_resolved": "0.65 eV"}, "hole barrier": {"bar": "missed, with an error in a change of substrate of 0.80 eV, against a bar of 0.40 and 1.71 for predicting no change", "least_change_taken_as_resolved": "0.8 eV"}}, "failed": {"a barrier's change between two metals on one substrate": "an error of 0.44 eV, against a bar of 0.40 and 0.38 for predicting no change", "work of separation": "an error in a change of 1.04 J/m², against a bar of 0.45 and 0.54 for predicting no change"}}, "warnings": ["Spin–orbit coupling may close or invert Cu₂CdSnTe₄'s gap, which these edges don't allow for, so they may be out by a few tenths of an eV.", "Nothing tests how far the two crystals would react in time, or whether this interface could be grown. Other faces, endings or oxygen contents can give very different values."], "caution": "Some of these results are doubtful; see the notes after them.", "substrate": {"formula": "Cu2CdSnTe4", "space_group": "I-42m", "lattice_lengths_A": [6.214, 6.214, 12.35], "face": "(001)", "cells_in_the_ending": 1, "outer_planes_before_relaxing": "Cu, Te₂ at 1.3 Å (the cut goes through a plane of Cu₂, and leaves it partly filled, with Cu)", "on_the_relaxed_bare_face": "each element's outermost atom lies at a depth of 0.0 Å for Te, 0.0 Å for Cu, 1.7 Å for Cd and 1.8 Å for Sn", "hse06_gap_eV": 0.51, "r2scan_rvv10_gap_without_spin_orbit_coupling_eV": 0.17, "spin_orbit_coupling_included": true, "bare_ionisation_energy_eV": 4.87, "bare_electron_affinity_eV": 4.36}, "film": {"formula": "Rh", "space_group": "Fm-3m", "lattice_lengths_A": [3.795, 3.795, 3.795], "face": "(100)", "cells_in_the_ending": 1, "outer_planes_before_relaxing": "Rh, Rh at 1.9 Å", "note": "The lattice lengths are the unstrained crystal's, and the bare levels the strained film's.", "bare_work_function_eV": 5.15}, "fit": "5 cells of Rh(100) on 1 of Cu₂CdSnTe₄(001), with [031] along [100], in 38.6 Å² and 67 atoms; the film is strained by +3.6% and +3.6% in the plane and −3.1% along its normal", "values": {"electron_barrier_eV": 0.35, "hole_barrier_eV": 0.16, "work_of_separation_J_per_m2": 2.83, "shortest_distance_across_A": 2.55, "interface_dipole_eV": 0.44}, "standard_errors": {"electron_barrier_eV": 0.2, "hole_barrier_eV": 0.2, "interface_dipole_eV": 0.2}, "definitions": {"electron_barrier_eV": "The substrate's conduction edge less the Fermi level.", "hole_barrier_eV": "The Fermi level less the substrate's valence edge.", "work_of_separation_J_per_m2": "The energy to part the interface into two relaxed slabs, with the film still strained.", "shortest_distance_across_A": "The shortest distance between an atom of the substrate and one of the film.", "interface_dipole_eV": "How far joining raises the film's levels against the substrate's, from where a common vacuum level puts them.", "standard_errors": "Rough allowances for tied endings, a field in a slab, charge in r²SCAN's bands or a semimetal's gap on the k-mesh. They aren't statistical, and leave out the method's own error."}, "search": ["the learned potential PET-MAD, with D3's dispersion, relaxed 32 placings, and has a work of separation of 2.69 J/m² for this one", "Cu₂CdSnTe₄ ends, before relaxing and in one cell of its face, in Cu, Te₂ at 1.3 Å (the cut goes through a plane of Cu₂, and leaves it partly filled, with Cu)"], "other_endings": [], "bonding": "shortest distance across 2.55 Å (Rh–Cu, the film's atom first); contacts within 1.17 times their covalent radii and 0.7 Å of both atoms' shortest: Rh–Cu 10.4 per nm² at 2.55–2.68 Å, Rh–Te 15.5 per nm² at 2.56–2.65 Å, Rh–Cd 10.4 per nm² at 2.75–3.07 Å", "structure": {"cell_A": [[6.214, 0.0, 0.0], [0.0, 6.214, 0.0], [0.0, 0.0, 48.0]], "symbols": "Cu Te Te Cd Sn Te Te Cu Cu Te Te Cd Sn Te Te Cu Cu Te Te Cd Sn Te Te Cu Cu Te Te Cd Sn Te Te Cu Rh Rh Rh Rh Rh Rh Rh Rh Rh Rh Rh Rh Rh Rh Rh Rh Rh Rh Rh Rh Rh Rh Rh Rh Rh Rh Rh Rh Rh Rh Rh Rh Rh Rh Rh", "substrate_atoms": 32, "positions_from_the_learned_potential_A": [[3.11, 0.03, 6.8], [4.88, 1.68, 6.79], [1.37, 4.56, 6.79], [3.1, 3.1, 8.5], [6.21, 6.21, 8.57], [1.55, 1.54, 10.31], [4.66, 4.67, 10.31], [0.0, 3.11, 11.64], [3.11, 0.0, 11.64], [1.57, 4.65, 12.97], [4.65, 1.57, 12.97], [0.0, 0.0, 14.72], [3.11, 3.11, 14.72], [4.65, 4.65, 16.48], [1.57, 1.57, 16.48], [3.11, 0.0, 17.81], [0.0, 3.11, 17.81], [4.67, 1.54, 19.14], [1.54, 4.67, 19.14], [3.11, 3.11, 20.9], [0.0, 0.0, 20.9], [1.54, 1.54, 22.65], [4.67, 4.67, 22.65], [0.0, 3.11, 23.99], [3.11, 0.0, 23.99], [1.54, 4.71, 25.4], [4.78, 1.41, 25.22], [1.0, 5.07, 28.2], [3.31, 3.04, 26.92], [3.92, 0.03, 28.62], [0.88, 1.89, 28.13], [5.0, 3.64, 28.68], [0.66, 3.12, 41.21], [1.28, 4.98, 39.49], [1.9, 0.63, 37.65], [1.28, 4.98, 35.82], [1.89, 0.63, 33.99], [1.31, 4.99, 32.16], [1.88, 0.64, 30.22], [1.9, 0.63, 41.21], [2.52, 2.49, 39.49], [3.14, 4.36, 37.65], [2.52, 2.49, 35.82], [3.16, 4.35, 33.99], [2.52, 2.5, 32.15], [3.12, 4.34, 30.32], [4.39, 1.87, 41.21], [5.01, 3.74, 39.49], [5.63, 5.6, 37.65], [5.01, 3.74, 35.82], [5.64, 5.62, 33.98], [5.01, 3.74, 32.18], [5.64, 5.59, 30.41], [5.63, 5.6, 41.21], [0.04, 1.25, 39.49], [0.66, 3.12, 37.65], [0.04, 1.25, 35.82], [0.66, 3.12, 33.97], [0.06, 1.26, 32.16], [0.67, 3.15, 30.37], [3.15, 4.36, 41.21], [3.76, 0.01, 39.49], [4.39, 1.87, 37.65], [3.77, 0.01, 35.82], [4.38, 1.87, 33.97], [3.72, 6.2, 32.17], [4.39, 1.87, 30.41]], "relaxed_positions_A": [[3.11, 0.03, 6.8], [4.88, 1.68, 6.79], [1.37, 4.56, 6.79], [3.1, 3.1, 8.5], [6.21, 6.21, 8.57], [1.55, 1.54, 10.31], [4.66, 4.67, 10.31], [0.0, 3.11, 11.64], [3.11, 0.0, 11.64], [1.57, 4.65, 12.97], [4.65, 1.57, 12.97], [0.0, 0.0, 14.72], [3.11, 3.11, 14.72], [4.65, 4.65, 16.48], [1.57, 1.57, 16.48], [3.11, 0.0, 17.81], [0.0, 3.11, 17.81], [4.67, 1.54, 19.14], [1.54, 4.67, 19.14], [3.11, 3.11, 20.9], [0.0, 0.0, 20.9], [1.54, 1.54, 22.65], [4.67, 4.67, 22.65], [0.0, 3.11, 23.99], [3.11, 0.0, 23.99], [1.54, 4.71, 25.4], [4.8, 1.38, 25.2], [1.01, 5.06, 28.22], [3.34, 3.05, 26.86], [3.91, 0.02, 28.65], [0.9, 1.91, 28.12], [4.99, 3.65, 28.68], [0.66, 3.12, 41.22], [1.28, 4.98, 39.5], [1.9, 0.64, 37.66], [1.28, 4.98, 35.82], [1.9, 0.64, 34.0], [1.29, 4.99, 32.18], [1.89, 0.64, 30.23], [1.9, 0.63, 41.22], [2.52, 2.5, 39.5], [3.14, 4.36, 37.66], [2.52, 2.5, 35.82], [3.15, 4.36, 34.0], [2.53, 2.51, 32.17], [3.12, 4.35, 30.33], [4.39, 1.88, 41.22], [5.01, 3.74, 39.5], [5.63, 5.61, 37.66], [5.01, 3.74, 35.82], [5.64, 5.62, 33.99], [5.0, 3.74, 32.18], [5.64, 5.6, 30.41], [5.63, 5.6, 41.22], [0.04, 1.26, 39.5], [0.66, 3.12, 37.66], [0.04, 1.26, 35.82], [0.66, 3.12, 33.99], [0.06, 1.26, 32.17], [0.67, 3.16, 30.36], [3.15, 4.36, 41.22], [3.76, 0.01, 39.5], [4.39, 1.88, 37.66], [3.77, 0.01, 35.82], [4.38, 1.87, 33.98], [3.72, 6.22, 32.17], [4.39, 1.87, 30.41]], "largest_force_eV_per_A": 0.036}, "notes_on_the_results": {"known_limit": "Against measurements of liquid metals on crystals with a gap, this method's works of separation did worse than predicting no change. They are those of ideal, clean faces, and can be many times the measured ones, above all on diamond, SiC and nitrides. Our DFT code often warns that a k-mesh, which is shifted off Γ, lacks the crystal's symmetry. For 107 bulk crystals with that warning, the HSE06 gaps were within 0.1 eV of VASP's. Its effect on the slabs is untested. ", "warnings": ["Cu₂CdSnTe₄'s bare levels, and so the dipole, are those of its partly filled plane, and may be far from a real surface's. So may the line-up, where the crystals hardly bond.", "The Fermi level has reached r²SCAN's own valence band, whose carriers hold it back, so the barriers are less sure. The edges are read just behind the relaxed atoms.", "The joined cell has rearranged, moving an atom of Cu in Cu₂CdSnTe₄ by 2.0 Å, and another search could end elsewhere.", "Alone, the slab of Cu₂CdSnTe₄ has rearranged, moving an atom of Cu by 1.3 Å. Its bare levels are that slab's, and the work is measured against it."]}, "run_times": ["structure search with the learned potential PET-MAD and D3 (67 atoms): 247 s on 16 vCPUs (AMD EPYC).", "r²SCAN+rVV10 potentials and edges of a bulk crystal in our DFT code (8 atoms): 8 s on 16 vCPUs (AMD EPYC).", "HSE06 band edges of a bulk crystal in our DFT code (8 atoms): 22 s on 16 vCPUs (Intel Xeon).", "r²SCAN+rVV10 relaxation of a slab in our DFT code, 3 runs (32 to 67 atoms): 32 to 211 s each on 16 vCPUs (AMD EPYC).", "r²SCAN+rVV10 single point of a slab in our DFT code, 3 runs (32 to 67 atoms): 58 to 249 s each on 16 vCPUs (Intel Xeon)."]}